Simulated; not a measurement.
{"material": "I4/mcm CuAl₂(110) on P2₁/c As₂Se₃(010)", "family": "metals on semiconductors and insulators", "design": {"substrate": "As2Se3", "film": "CuAl2", "fit": 1}, "method": "One abrupt interface between two stoichiometric slabs in vacuum, at 0 K, with the film strained to the substrate. Indices are on the axes of each space group's standard setting. Each crystal was relaxed beforehand in r²SCAN+rVV10 in VASP. The learned potential PET-MAD ranked its faces and endings, and with D3 chose the arrangement, and but for magnetic metals and some other magnets set the film's thinning and inner displacements and each slab's far face, which DFT holds as they are. r²SCAN+rVV10 in our DFT code (PAW, 480 eV, dipole correction) relaxed up to 6 Å on each side of the interface, and the same atoms of each slab alone, for up to three pairs of endings. The values are those of the pair with the highest work of separation less the cost of its two cuts, which is the potential's less what the bare slabs gain in DFT. Band edges are those of the unstrained bulk crystals in HSE06, plus any spin–orbit shift from r²SCAN in VASP, lined up by the atoms' potentials in each slab's middle, and followed to the interface along any field there.", "check_against_measurements": {"summary": "The barriers were compared with published measurements on 249 pairs, whatever face was measured and with a pair's two barriers related by its measured gap, and were 0.45 eV off for electrons and 0.53 for holes (root mean square), with the largest misses on wide gaps. Their differences between two substrates under one metal beat predicting none, though for electrons only narrowly without the gaps of over 5 eV, but those between two metals on one substrate didn't: they were 0.44 eV off against 0.38, though 70% of those measured at 0.2 eV or more had the right sign. The works were compared with those of 62 pairs, mostly from liquid drops on ceramics or glass and then raised by 28% (the median by which the solid metals' calculated surface energies exceed their liquids' measured surface tensions), and were 0.76 J/m² too high on average, most of all on nitrides, SiC and diamond, and their differences were worse than predicting none (1.04 against 0.54 J/m²). The dipole is unchecked. Where two metals' barriers were calculated to differ by 0.65 eV or more, the measured difference was typically a third of that, so a ranking of metals is the calculation's, and may not hold in real contacts. The 25 electron barriers that were calculated at 0.6 eV or less, with 1.5 eV or more for holes, were 0.5 eV too low on average. About a fifth of the library was added after this comparison: most of its magnets, ordered alloys and semimetals, every crystal of over 24 atoms, and those with Pr, Nd or a noble gas. Eleven electron barriers with those metals, seven of them Cr's, were then 0.77 eV off, or 0.43 without Cr on BN, which was 2.2 eV too low. Three more were stopped unfinished.", "properties": {"electron barrier": {"bar": "missed, with an error in a change of substrate of 0.63 eV, against a bar of 0.40 and 1.31 for predicting no change", "least_change_taken_as_resolved": "0.65 eV"}, "hole barrier": {"bar": "missed, with an error in a change of substrate of 0.80 eV, against a bar of 0.40 and 1.71 for predicting no change", "least_change_taken_as_resolved": "0.8 eV"}}, "failed": {"a barrier's change between two metals on one substrate": "an error of 0.44 eV, against a bar of 0.40 and 0.38 for predicting no change", "work of separation": "an error in a change of 1.04 J/m², against a bar of 0.45 and 0.54 for predicting no change"}}, "known_limit": "Against measurements of liquid metals on crystals with a gap, this method's works of separation did worse than predicting no change. They are those of ideal, clean faces, and can be many times the measured ones, above all on diamond, SiC and nitrides.", "warnings": ["Nothing tests how far the two crystals would react in time, or whether this interface could be grown. Other faces, endings or oxygen contents can give very different values."], "caution": "Some of these results are doubtful; see the notes after them.", "substrate": {"formula": "As2Se3", "space_group": "P2_1/c", "lattice_lengths_A": [4.306, 9.982, 12.828], "face": "(010)", "cells_in_the_ending": 1, "outer_planes_before_relaxing": "Se₂, As₂Se at 1.0 Å, As₂Se at 2.2 Å, Se₂ at 3.0 Å", "on_the_relaxed_bare_face": "each element's outermost atom lies at a depth of 0.0 Å for Se and 0.8 Å for As", "hse06_gap_eV": 1.96, "r2scan_rvv10_gap_without_spin_orbit_coupling_eV": 1.47, "spin_orbit_coupling_included": true, "bare_ionisation_energy_eV": 5.66, "bare_electron_affinity_eV": 3.69}, "film": {"formula": "CuAl2", "space_group": "I4/mcm", "lattice_lengths_A": [5.99, 5.99, 4.791], "face": "(110)", "cells_in_the_ending": 1, "outer_planes_before_relaxing": "Al₂, Al at 1.3 Å, Cu₂ at 2.1 Å, Al at 2.9 Å", "on_the_relaxed_bare_face": "each element's outermost atom lies at a depth of 0.0 Å for Al and 2.1 Å for Cu", "note": "The lattice lengths are the unstrained crystal's, and the bare levels the strained film's.", "bare_work_function_eV": 4.57}, "fit": "5 cells of CuAl₂(110) on 2 of As₂Se₃(010), with [1-10] along [100], in 104.4 Å² and 190 atoms; the film is strained by +1.9% and +0.9% in the plane and −1.0% along its normal", "values": {"electron_barrier_eV": 1.09, "hole_barrier_eV": 0.87, "work_of_separation_J_per_m2": 0.67, "shortest_distance_across_A": 2.43, "interface_dipole_eV": -0.22}, "standard_errors": {"work_of_separation_J_per_m2": 0.04, "electron_barrier_eV": 0.12, "hole_barrier_eV": 0.12, "interface_dipole_eV": 0.08, "shortest_distance_across_A": 0.05}, "definitions": {"electron_barrier_eV": "The substrate's conduction edge less the Fermi level.", "hole_barrier_eV": "The Fermi level less the substrate's valence edge.", "work_of_separation_J_per_m2": "The energy to part the interface into two relaxed slabs, with the film still strained.", "shortest_distance_across_A": "The shortest distance between an atom of the substrate and one of the film.", "interface_dipole_eV": "How far joining raises the film's levels against the substrate's, from where a common vacuum level puts them.", "standard_errors": "Rough allowances for tied endings, a field in a slab, charge in r²SCAN's bands or a semimetal's gap on the k-mesh. They aren't statistical, and leave out the method's own error."}, "search": ["the learned potential PET-MAD, with D3's dispersion, relaxed 32 placings of 2 pairs of endings, and has a work of separation of 0.70 J/m² for this one", "As₂Se₃ ends, before relaxing and in one cell of its face, in Se₂, As₂Se at 1.0 Å, As₂Se at 2.2 Å, Se₂ at 3.0 Å", "CuAl₂ ends, before relaxing and in one cell of its face, in Al₂, Al at 1.3 Å, Cu₂ at 2.1 Å, Al at 2.9 Å"], "other_endings": ["in the same DFT with CuAl₂ ending in Al, Cu₂ at 0.8 Å, Al at 1.5 Å, Al₂ at 2.9 Å, which ranks 0.07 J/m² behind: electron barrier 0.86 eV, hole barrier 1.11 eV, dipole −0.07 eV and work of separation 0.60 J/m², with a bare work function of 4.48 eV for CuAl₂ and Al–Se nearest across (its joined cell's furthest atom, of Se, moved 0.64 Å)", "another pair of endings ties with the first, in this ranking or in the potential's alone, so its values could have come first"], "bonding": "shortest distance across 2.43 Å (Al–Se, the film's atom first); contacts within 1.17 times their covalent radii and 0.7 Å of both atoms' shortest: Al–Se 7.7 per nm² at 2.43–2.58 Å, Al–As 1.0 per nm² at 2.52 Å", "structure": {"cell_A": [[-8.613, 0.0, 0.0], [-4.197, -12.122, 0.0], [0.0, 0.0, 50.4]], "symbols": "Se Se As As Se Se As As Se Se Se Se As As Se Se As As Se Se Se Se As As Se Se As As Se Se Se Se As As Se Se As As Se Se Se Se As As Se Se As As Se Se Se Se As As Se Se As As Se Se Se Se As As Se Se As As Se Se Se Se As As Se Se As As Se Se Se Se As As Se Se As As Se Se Se Se As As Se Se As As Se Se Al Cu Cu Al Al Al Al Cu Cu Al Al Al Al Cu Cu Al Al Al Al Cu Cu Al Al Al Al Cu Cu Al Al Al Al Cu Cu Al Al Al Al Cu Cu Al Al Al Al Cu Cu Al Al Al Al Cu Cu Al Al Al Al Cu Cu Al Al Al Al Cu Cu Al Al Al Al Cu Cu Al Al Al Al Cu Cu Al Al Al Al Cu Cu Al Al Al Al Cu Cu Al Al Al", "substrate_atoms": 100, "positions_from_the_learned_potential_A": [[-6.19, -1.75, 7.18], [-6.12, -7.16, 7.34], [-4.65, -0.07, 8.03], [-4.56, -8.83, 8.17], [-8.17, -4.48, 8.23], [-5.97, -10.55, 9.17], [-6.76, -2.78, 9.26], [-6.76, -6.1, 9.38], [-8.33, -1.12, 10.09], [-8.29, -7.8, 10.27], [-4.38, -4.2, 12.17], [-4.33, -10.94, 12.45], [-5.89, -5.93, 13.01], [-5.9, -9.26, 13.23], [-6.7, -1.47, 13.28], [-4.49, -7.53, 14.24], [-8.1, -3.2, 14.28], [-7.99, -11.99, 14.5], [-6.53, -4.88, 15.07], [-6.48, -10.26, 15.35], [-6.33, -1.86, 17.16], [-6.28, -7.25, 17.44], [-4.82, -0.13, 18.0], [-4.71, -8.92, 18.22], [-8.32, -4.59, 18.27], [-6.11, -10.65, 19.23], [-6.91, -2.86, 19.28], [-6.92, -6.2, 19.49], [-8.48, -1.18, 20.06], [-8.43, -7.92, 20.34], [-4.38, -4.2, 22.15], [-4.33, -10.94, 22.43], [-5.89, -5.93, 23.0], [-5.9, -9.26, 23.21], [-6.7, -1.47, 23.26], [-4.49, -7.53, 24.22], [-8.1, -3.2, 24.27], [-7.99, -11.99, 24.49], [-6.53, -4.88, 25.05], [-6.48, -10.26, 25.33], [-6.34, -1.84, 27.29], [-6.05, -7.2, 27.55], [-4.82, -0.25, 27.81], [-4.53, -9.0, 28.04], [-8.06, -4.65, 28.86], [-5.86, -10.69, 29.05], [-6.82, -3.18, 30.38], [-6.49, -6.32, 29.76], [-8.16, -1.08, 30.47], [-8.06, -8.1, 30.48], [-1.88, -1.75, 7.18], [-10.43, -7.16, 7.34], [-0.34, -0.07, 8.03], [-8.87, -8.83, 8.17], [-3.87, -4.48, 8.23], [-10.28, -10.55, 9.17], [-2.45, -2.78, 9.26], [-2.45, -6.1, 9.38], [-4.03, -1.12, 10.09], [-3.98, -7.8, 10.27], [-8.69, -4.2, 12.17], [-8.63, -10.94, 12.45], [-10.19, -5.93, 13.01], [-10.2, -9.26, 13.23], [-2.39, -1.47, 13.28], [-8.8, -7.53, 14.24], [-3.8, -3.2, 14.28], [-12.29, -11.99, 14.5], [-2.23, -4.88, 15.07], [-10.78, -10.26, 15.35], [-2.02, -1.86, 17.16], [-10.58, -7.25, 17.44], [-0.52, -0.13, 18.0], [-9.01, -8.92, 18.22], [-4.01, -4.59, 18.27], [-10.42, -10.65, 19.23], [-2.61, -2.86, 19.28], [-2.62, -6.2, 19.49], [-4.18, -1.18, 20.06], [-4.12, -7.92, 20.34], [-8.69, -4.2, 22.15], [-8.63, -10.94, 22.43], [-10.19, -5.93, 23.0], [-10.2, -9.26, 23.21], [-2.39, -1.47, 23.26], [-8.8, -7.53, 24.22], [-3.8, -3.2, 24.27], [-12.29, -11.99, 24.49], [-2.23, -4.88, 25.05], [-10.78, -10.26, 25.33], [-1.68, -1.87, 27.3], [-10.22, -7.26, 27.43], [-0.16, -0.11, 27.77], [-8.81, -9.11, 27.91], [-3.57, -4.58, 28.71], [-10.27, -10.66, 29.03], [-2.16, -2.78, 29.52], [-10.68, -6.26, 29.58], [-3.87, -1.15, 30.33], [-3.82, -7.99, 30.38], [-5.85, -4.54, 43.22], [-7.99, -5.75, 42.81], [-8.02, -3.32, 42.82], [-5.83, -6.96, 42.14], [-7.24, -4.53, 40.73], [-4.47, -4.55, 40.73], [-5.83, -6.96, 39.39], [-8.02, -3.32, 38.67], [-8.0, -5.74, 38.67], [-5.85, -4.53, 37.93], [-7.19, -6.96, 36.6], [-4.47, -7.01, 36.61], [-5.86, -4.53, 35.25], [-8.0, -5.74, 34.54], [-8.03, -3.32, 34.5], [-5.82, -6.96, 33.82], [-7.2, -4.56, 32.5], [-4.5, -4.6, 32.51], [-1.57, -2.11, 43.22], [-3.71, -3.32, 42.81], [-3.73, -0.9, 42.82], [-10.16, -4.54, 42.14], [-2.96, -2.1, 40.73], [-8.8, -2.12, 40.73], [-10.16, -4.53, 39.39], [-3.73, -0.89, 38.67], [-3.71, -3.32, 38.67], [-1.57, -2.11, 37.93], [-2.89, -4.52, 36.62], [-8.8, -4.53, 36.6], [-1.59, -2.13, 35.28], [-3.73, -3.32, 34.57], [-3.76, -0.89, 34.45], [-1.57, -4.53, 33.72], [-3.03, -2.24, 32.46], [-9.03, -2.18, 32.53], [-10.09, -11.81, 43.22], [-8.04, -0.9, 42.81], [-12.26, -10.6, 42.82], [-5.87, -2.11, 42.14], [-11.48, -11.8, 40.73], [-8.71, -11.82, 40.73], [-5.87, -2.11, 39.39], [-12.26, -10.59, 38.67], [-8.04, -0.89, 38.67], [-10.09, -11.81, 37.93], [-7.26, -2.09, 36.58], [-4.53, -2.09, 36.6], [-10.09, -11.78, 35.25], [-8.05, -0.9, 34.46], [-12.24, -10.61, 34.46], [-5.88, -2.1, 33.8], [-11.37, -11.82, 32.39], [-8.76, -11.74, 32.4], [-5.81, -9.38, 43.22], [-7.95, -10.6, 42.81], [-7.97, -8.17, 42.82], [-5.78, -11.81, 42.14], [-7.2, -9.37, 40.73], [-4.43, -9.4, 40.73], [-5.78, -11.8, 39.39], [-7.97, -8.17, 38.67], [-7.95, -10.59, 38.67], [-5.81, -9.38, 37.93], [-7.16, -11.8, 36.57], [-4.42, -11.82, 36.58], [-5.8, -9.42, 35.26], [-7.95, -10.58, 34.47], [-7.96, -8.16, 34.47], [-5.8, -11.84, 33.81], [-7.06, -9.4, 32.43], [-4.45, -9.51, 32.37], [-10.14, -6.96, 43.22], [-3.67, -8.17, 42.81], [-3.69, -5.75, 42.82], [-10.11, -9.39, 42.14], [-2.91, -6.95, 40.73], [-8.76, -6.97, 40.73], [-10.11, -9.38, 39.39], [-3.69, -5.74, 38.67], [-3.67, -8.17, 38.67], [-10.14, -6.96, 37.93], [-11.48, -9.38, 36.57], [-8.75, -9.37, 36.58], [-10.15, -6.94, 35.27], [-3.69, -8.19, 34.45], [-3.7, -5.75, 34.59], [-10.11, -9.34, 33.8], [-2.88, -6.83, 32.52], [-8.88, -6.85, 32.5]], "relaxed_positions_A": [[-6.19, -1.75, 7.18], [-6.12, -7.16, 7.34], [-4.65, -0.07, 8.03], [-4.56, -8.83, 8.17], [-8.17, -4.48, 8.23], [-5.97, -10.55, 9.17], [-6.76, -2.78, 9.26], [-6.76, -6.1, 9.38], [-8.33, -1.12, 10.09], [-8.29, -7.8, 10.27], [-4.38, -4.2, 12.17], [-4.33, -10.94, 12.45], [-5.89, -5.93, 13.01], [-5.9, -9.26, 13.23], [-6.7, -1.47, 13.28], [-4.49, -7.53, 14.24], [-8.1, -3.2, 14.28], [-7.99, -11.99, 14.5], [-6.53, -4.88, 15.07], [-6.48, -10.26, 15.35], [-6.33, -1.86, 17.16], [-6.28, -7.25, 17.44], [-4.82, -0.13, 18.0], [-4.71, -8.92, 18.22], [-8.32, -4.59, 18.27], [-6.11, -10.65, 19.23], [-6.91, -2.86, 19.28], [-6.92, -6.2, 19.49], [-8.48, -1.18, 20.06], [-8.43, -7.92, 20.34], [-4.38, -4.2, 22.15], [-4.33, -10.94, 22.43], [-5.89, -5.93, 23.0], [-5.9, -9.26, 23.21], [-6.7, -1.47, 23.26], [-4.49, -7.53, 24.22], [-8.1, -3.2, 24.27], [-7.99, -11.99, 24.49], [-6.53, -4.88, 25.05], [-6.48, -10.26, 25.33], [-6.35, -1.56, 27.16], [-5.94, -7.47, 27.56], [-4.93, -0.01, 27.99], [-4.52, -9.47, 28.08], [-8.3, -4.48, 28.51], [-5.87, -10.79, 29.52], [-6.92, -3.54, 30.25], [-5.92, -6.65, 29.77], [-7.97, -1.23, 30.61], [-7.87, -8.03, 30.61], [-1.88, -1.75, 7.18], [-10.43, -7.16, 7.34], [-0.34, -0.07, 8.03], [-8.87, -8.83, 8.17], [-3.87, -4.48, 8.23], [-10.28, -10.55, 9.17], [-2.45, -2.78, 9.26], [-2.45, -6.1, 9.38], [-4.03, -1.12, 10.09], [-3.98, -7.8, 10.27], [-8.69, -4.2, 12.17], [-8.63, -10.94, 12.45], [-10.19, -5.93, 13.01], [-10.2, -9.26, 13.23], [-2.39, -1.47, 13.28], [-8.8, -7.53, 14.24], [-3.8, -3.2, 14.28], [-12.29, -11.99, 14.5], [-2.23, -4.88, 15.07], [-10.78, -10.26, 15.35], [-2.02, -1.86, 17.16], [-10.58, -7.25, 17.44], [-0.52, -0.13, 18.0], [-9.01, -8.92, 18.22], [-4.01, -4.59, 18.27], [-10.42, -10.65, 19.23], [-2.61, -2.86, 19.28], [-2.62, -6.2, 19.49], [-4.18, -1.18, 20.06], [-4.12, -7.92, 20.34], [-8.69, -4.2, 22.15], [-8.63, -10.94, 22.43], [-10.19, -5.93, 23.0], [-10.2, -9.26, 23.21], [-2.39, -1.47, 23.26], [-8.8, -7.53, 24.22], [-3.8, -3.2, 24.27], [-12.29, -11.99, 24.49], [-2.23, -4.88, 25.05], [-10.78, -10.26, 25.33], [-1.99, -1.54, 27.11], [-10.23, -7.41, 27.47], [-0.28, -0.06, 27.98], [-8.83, -9.25, 28.1], [-3.39, -4.54, 28.61], [-10.32, -10.57, 29.48], [-2.15, -2.58, 29.29], [-10.12, -5.91, 29.37], [-4.1, -1.4, 30.5], [-3.85, -7.96, 30.56], [-5.87, -4.58, 43.29], [-8.01, -5.8, 42.88], [-8.03, -3.37, 42.89], [-5.85, -7.01, 42.2], [-7.26, -4.57, 40.8], [-4.49, -4.6, 40.8], [-5.85, -7.0, 39.46], [-8.04, -3.37, 38.74], [-8.01, -5.79, 38.74], [-5.87, -4.58, 38.0], [-7.21, -7.01, 36.65], [-4.5, -7.05, 36.67], [-5.88, -4.58, 35.34], [-8.01, -5.79, 34.55], [-8.06, -3.36, 34.52], [-5.85, -7.01, 33.89], [-7.22, -4.6, 32.52], [-4.54, -4.6, 32.59], [-1.59, -2.16, 43.29], [-3.73, -3.37, 42.88], [-3.75, -0.95, 42.89], [-10.18, -4.59, 42.2], [-2.97, -2.15, 40.8], [-8.82, -2.17, 40.8], [-10.18, -4.58, 39.46], [-3.75, -0.94, 38.74], [-3.73, -3.37, 38.74], [-1.59, -2.16, 38.0], [-2.9, -4.57, 36.69], [-8.8, -4.58, 36.65], [-1.59, -2.16, 35.36], [-3.74, -3.36, 34.63], [-3.78, -0.93, 34.54], [-1.61, -4.56, 33.73], [-3.0, -2.25, 32.54], [-9.04, -2.16, 32.58], [-10.11, -11.86, 43.29], [-8.06, -0.95, 42.88], [-12.27, -10.65, 42.89], [-5.89, -2.16, 42.2], [-11.5, -11.85, 40.8], [-8.73, -11.87, 40.8], [-5.89, -2.16, 39.46], [-12.28, -10.64, 38.74], [-8.06, -0.94, 38.74], [-10.11, -11.85, 38.0], [-7.27, -2.14, 36.64], [-4.57, -2.13, 36.66], [-10.13, -11.81, 35.3], [-8.05, -0.94, 34.53], [-12.26, -10.64, 34.42], [-5.89, -2.15, 33.91], [-11.27, -11.89, 32.46], [-8.66, -11.78, 32.36], [-5.83, -9.43, 43.29], [-7.97, -10.65, 42.88], [-7.99, -8.22, 42.89], [-5.8, -11.86, 42.2], [-7.22, -9.42, 40.8], [-4.45, -9.44, 40.8], [-5.8, -11.85, 39.46], [-7.99, -8.22, 38.74], [-7.97, -10.64, 38.74], [-5.83, -9.43, 38.0], [-7.15, -11.85, 36.64], [-4.43, -11.85, 36.62], [-5.81, -9.46, 35.3], [-7.98, -10.63, 34.52], [-7.99, -8.21, 34.54], [-5.83, -11.9, 33.81], [-7.1, -9.46, 32.5], [-4.52, -9.49, 32.4], [-10.15, -7.01, 43.29], [-3.68, -8.22, 42.88], [-3.71, -5.8, 42.89], [-10.13, -9.43, 42.2], [-2.93, -7.0, 40.8], [-8.78, -7.02, 40.8], [-10.13, -9.43, 39.46], [-3.71, -5.79, 38.74], [-3.69, -8.22, 38.74], [-10.16, -7.01, 38.0], [-11.51, -9.42, 36.62], [-8.78, -9.4, 36.65], [-10.17, -6.99, 35.34], [-3.7, -8.22, 34.51], [-3.71, -5.8, 34.64], [-10.13, -9.34, 33.8], [-2.89, -6.84, 32.54], [-8.89, -6.92, 32.55]], "largest_force_eV_per_A": 0.07}, "notes_on_the_results": {"warnings": ["The joined cell has rearranged, moving an atom of As in As₂Se₃ by 1.2 Å, and another search could end elsewhere."]}, "run_times": ["structure search with the learned potential PET-MAD and D3 (190 atoms): 296 s on 16 vCPUs (AMD EPYC).", "r²SCAN+rVV10 potentials and edges of a bulk crystal in our DFT code (20 atoms): 7 s on 16 vCPUs (AMD EPYC).", "HSE06 band edges of a bulk crystal in our DFT code (20 atoms): 35 s on 16 vCPUs (AMD EPYC).", "r²SCAN+rVV10 relaxation of a slab in our DFT code, 5 runs (90 to 190 atoms): 64 to 1,084 s each on 16 vCPUs (AMD EPYC, Intel Xeon).", "r²SCAN+rVV10 single point of a slab in our DFT code, 2 runs (190 atoms): 230 to 257 s each on 60 vCPUs (AMD EPYC).", "r²SCAN+rVV10 single point of a slab in our DFT code, 3 runs (90 to 100 atoms): 111 to 189 s each on 16 vCPUs (AMD EPYC)."]}